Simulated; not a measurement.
{"formula": "SrPd4Pt", "space_group": "Cmmm", "property": "Bader charges", "method": {"name": "r²SCAN, with Bader's analysis of the density", "program": "our DFT code", "known_error": "In our tests on over 100 crystals, our DFT code's and VASP's mean charges of an element differed by 0.01 e in the median, and by about 0.3 e at most, in perchlorates, where our DFT code's match a calculation with all the electrons."}, "notes": ["A Bader charge is not an oxidation state: in a salt it's usually smaller, and in an alloy it also counts how the atoms share the space.", "Our own script averages the atoms' charges, and gives any maximum of the density on a bond between two like atoms of a non-metal or metalloid to those atoms.", "Electrons between the atoms, as in an electride, count as an atom's unless the density has a maximum there.", "The values leave out spin–orbit coupling."], "structure": {"cell": {"a": 5.431, "b": 9.327, "c": 4.395}, "sites": [["Sr", "2a", 0, 0, 0], ["Pd", "4f", 0.25, 0.25, 0.5], ["Pd", "4i", 0, 0.3359, 0], ["Pt", "2c", 0.5, 0, 0.5]], "relaxed_in": "r²SCAN", "starting_structure": "a guess, made by putting other elements into another crystal's structure, and relaxing or resizing it with learned potentials"}, "values": {"mean_charges_e": {"Sr": 1.45, "Pd": -0.23, "Pt": -0.52}, "mean_basin_volumes_Å3": {"Sr": 17.6, "Pd": 18.1, "Pt": 21.2}}, "ground_state": {"method": "r²SCAN", "program": "our DFT code", "energy_above_hull_meV_per_atom": 1, "magnetic_order": "none"}, "run_times": {"this_property": ["Our DFT code, r²SCAN single point with Bader charges (6 atoms, 891 k-points): 35 s on 4 vCPUs (AMD EPYC)."]}}